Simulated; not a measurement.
{"material": "P-3m1 La₂O₃(0001) on P6₃mc ZnS(0001)A [4H polytype]", "family": "junctions of semiconductors and insulators", "design": {"substrate": "ZnS P6_3mc", "film": "La2O3", "fit": 1}, "method": "One abrupt interface between two stoichiometric slabs in vacuum, at 0 K, with the film strained to the substrate. Indices are on the axes of each space group's standard setting. Each crystal was relaxed beforehand in r²SCAN+rVV10 in VASP. The learned potential PET-MAD ranked its faces and endings, and with D3 chose the arrangement, and but for magnetic metals and some other magnets set the film's thinning and inner displacements and each slab's far face, which DFT holds as they are. r²SCAN+rVV10 in our DFT code (PAW, 480 eV, dipole correction) relaxed up to 6 Å on each side of the interface, and the same atoms of each slab alone, for up to three pairs of endings. The values are those of the pair with the highest work of separation less the cost of its two cuts, which is the potential's less what the bare slabs gain in DFT. Band edges are those of the unstrained bulk crystals in HSE06, plus any spin–orbit shift from r²SCAN in VASP, lined up by the atoms' potentials in each slab's middle, and followed to the interface along any field there.", "check_against_measurements": {"summary": "The valence offsets were compared with published measurements on 103 pairs, whatever face was measured, and the conduction offsets on 40, many of them derived from measured gaps. They were 0.91 and 0.93 eV off (root mean square). Half of the valence offsets were within 0.38 eV, but 19 missed by over 1 eV, and the worst by 3.9 eV. Sorted afterwards, those with a face that is said to be made neutral by a partly filled plane, or with a warning of a field, did no better than predicting no change, and those with a gap of over 6 eV were about 1.2 eV off. The work and the dipole are unchecked. About a fifth of the library was added after this comparison: most of its magnets, ordered alloys and semimetals, every crystal of over 24 atoms, and those with Pr, Nd or a noble gas.", "properties": {"valence offset": {"bar": "missed, with a mean error in a change of 0.92 eV, against a bar of 0.35 and 1.76 for predicting no change", "least_change_taken_as_resolved": "0.95 eV"}, "conduction offset": {"bar": "missed, with a mean error in a change of 0.70 eV, against a bar of 0.35 and 1.42 for predicting no change", "least_change_taken_as_resolved": "0.95 eV"}}}, "warnings": ["Nothing tests how far the two crystals would react in time, or whether this interface could be grown. Other faces, endings or oxygen contents can give very different values."], "caution": "Some of these results are doubtful; see the notes after them.", "substrate": {"formula": "ZnS", "space_group": "P6_3mc", "lattice_lengths_A": [3.796, 3.796, 12.425], "face": "(0001)A", "cells_in_the_ending": 4, "outer_planes_before_relaxing": "S, Zn₄ at 2.3 Å", "on_the_relaxed_bare_face": "each element's outermost atom lies at a depth of 0.0 Å for S and 1.4 Å for Zn", "hse06_gap_eV": 3.44, "r2scan_rvv10_gap_without_spin_orbit_coupling_eV": 2.73, "spin_orbit_coupling_included": true, "bare_ionisation_energy_eV": 6.96, "bare_electron_affinity_eV": 3.52}, "film": {"formula": "La2O3", "space_group": "P-3m1", "lattice_lengths_A": [3.924, 3.924, 6.077], "face": "(0001)", "cells_in_the_ending": 1, "outer_planes_before_relaxing": "O, La at 0.7 Å, O at 2.1 Å", "on_the_relaxed_bare_face": "each element's outermost atom lies at a depth of 0.0 Å for O and 0.7 Å for La", "note": "The lattice lengths are the unstrained crystal's, and the bare levels the strained film's.", "hse06_gap_eV": 5.27, "r2scan_rvv10_gap_without_spin_orbit_coupling_eV": 4.18, "spin_orbit_coupling_included": true, "bare_ionisation_energy_eV": 6.74, "bare_electron_affinity_eV": 1.47}, "fit": "4 cells of La₂O₃(0001) on 4 of ZnS(0001)A, with [2-1-10] along [11-20], in 49.9 Å² and 124 atoms; the film is strained by −3.3% and −3.3% in the plane and +4.1% along its normal", "values": {"valence_offset_eV": -1.31, "conduction_offset_eV": 0.53, "work_of_separation_J_per_m2": 0.94, "shortest_distance_across_A": 1.99, "interface_dipole_eV": -1.52, "alignment": "straddling (type I), with the lower conduction edge in ZnS and the higher valence edge in ZnS"}, "standard_errors": {}, "definitions": {"valence_offset_eV": "The film's valence edge less the substrate's.", "conduction_offset_eV": "The film's conduction edge less the substrate's.", "work_of_separation_J_per_m2": "The energy to part the interface into two relaxed slabs, with the film still strained.", "shortest_distance_across_A": "The shortest distance between an atom of the substrate and one of the film.", "interface_dipole_eV": "How far joining raises the film's levels against the substrate's, from where a common vacuum level puts them."}, "search": ["the learned potential PET-MAD, with D3's dispersion, relaxed 32 placings of 2 pairs of endings, and has a work of separation of 1.06 J/m² for this one", "ZnS(0001)A is made neutral by a partly filled outer plane, and ends, before relaxing and in 4 cells of its face, in S, Zn₄ at 2.3 Å", "La₂O₃ ends, before relaxing and in one cell of its face, in O, La at 0.7 Å, O at 2.1 Å", "this ZnS is the 4H polytype, with four planes of anions to a repeat"], "other_endings": ["in the same DFT with ZnS ending in another arrangement of the same planes, which ranks 0.70 J/m² behind: valence offset +0.92 eV, conduction offset +2.75 eV, dipole +0.74 eV and work of separation 0.20 J/m², with a bare ionisation energy of 6.93 eV for ZnS and O–S nearest across (its joined cell's furthest atom, of S, moved 2.02 Å; less sure, for a rearranged joined cell and a rearranged bare slab)"], "bonding": "shortest distance across 1.99 Å (O–Zn, the film's atom first); contacts within 1.17 times their covalent radii and 0.7 Å of both atoms' shortest: O–Zn 6.0 per nm² at 1.99 Å, La–S 8.0 per nm² at 2.80–3.65 Å", "structure": {"cell_A": [[7.592, 0.0, 0.0], [-3.796, 6.575, 0.0], [0.0, 0.0, 56.0]], "symbols": "S S S Zn Zn Zn Zn S S S S Zn Zn Zn Zn S S S S Zn Zn Zn Zn S S S S Zn Zn Zn Zn S S S S Zn Zn Zn Zn S S S S Zn Zn Zn Zn S S S S Zn Zn Zn Zn S S S S Zn Zn Zn Zn S O La O La O O La O La O O La O La O O La O La O O La O La O O La O La O O La O La O O La O La O O La O La O O La O La O O La O La O O La O La O", "substrate_atoms": 64, "positions_from_the_learned_potential_A": [[-3.76, 6.56, 6.79], [-1.9, 3.34, 6.79], [-0.04, 6.56, 6.79], [1.89, 5.92, 7.72], [4.18, 1.98, 7.72], [-1.9, 5.49, 7.68], [-0.38, 1.98, 7.72], [1.9, 5.48, 9.99], [3.79, 2.2, 9.99], [-1.9, 5.48, 10.03], [0.0, 2.2, 9.99], [-3.78, 6.57, 10.78], [-1.9, 3.3, 10.78], [-0.01, 6.57, 10.78], [1.9, 3.29, 10.77], [0.0, 0.0, 13.11], [-1.9, 3.29, 13.11], [0.0, 6.57, 13.11], [1.9, 3.29, 13.11], [5.69, 1.1, 13.88], [3.8, 4.38, 13.88], [1.9, 1.1, 13.88], [0.0, 4.38, 13.88], [5.69, 1.1, 16.22], [3.8, 4.38, 16.22], [1.9, 1.1, 16.22], [0.0, 4.38, 16.22], [0.0, 0.0, 17.0], [-1.9, 3.29, 17.0], [0.0, 6.57, 17.0], [1.9, 3.29, 17.0], [0.0, 0.0, 19.32], [-1.9, 3.29, 19.32], [0.0, 6.57, 19.32], [1.9, 3.29, 19.32], [1.9, 5.48, 20.1], [3.8, 2.19, 20.1], [-1.9, 5.48, 20.1], [0.0, 2.19, 20.1], [1.9, 5.48, 22.43], [3.8, 2.19, 22.43], [-1.9, 5.48, 22.43], [0.0, 2.19, 22.43], [0.0, 0.0, 23.21], [-1.9, 3.29, 23.21], [0.0, 6.57, 23.21], [1.9, 3.29, 23.21], [-3.79, 6.57, 25.55], [-1.85, 3.31, 25.52], [0.0, 6.53, 25.52], [1.86, 3.31, 25.52], [5.65, 1.12, 26.26], [3.8, 4.32, 26.26], [1.95, 1.12, 26.27], [0.01, 4.38, 26.46], [5.61, 1.15, 28.57], [3.81, 4.27, 28.57], [2.01, 1.16, 28.57], [0.01, 4.38, 28.84], [0.01, 0.0, 28.78], [5.66, 3.27, 29.61], [3.81, 0.04, 29.61], [1.95, 3.27, 29.61], [3.8, 6.56, 30.98], [5.73, 1.1, 49.21], [3.83, 0.01, 48.5], [3.83, 2.21, 46.92], [5.72, 1.1, 45.36], [3.83, 0.01, 44.64], [5.73, 1.1, 42.87], [3.83, 0.01, 42.16], [3.83, 2.2, 40.6], [5.73, 1.1, 39.03], [3.83, 0.01, 38.32], [5.7, 1.11, 36.46], [0.03, 6.52, 35.78], [3.82, 2.19, 34.05], [5.72, 1.1, 32.73], [3.81, 0.1, 31.59], [1.93, 1.1, 49.21], [0.03, 0.01, 48.5], [0.04, 2.21, 46.92], [1.93, 1.1, 45.36], [0.03, 0.01, 44.64], [1.93, 1.1, 42.87], [0.03, 0.01, 42.16], [0.03, 2.2, 40.6], [1.93, 1.1, 39.03], [0.03, 0.01, 38.32], [1.95, 1.11, 36.47], [0.03, 0.01, 35.84], [0.02, 2.6, 34.14], [1.91, 1.1, 32.71], [0.03, 0.02, 33.6], [3.83, 4.39, 49.21], [1.93, 3.29, 48.5], [1.94, 5.49, 46.92], [3.83, 4.39, 45.36], [1.93, 3.3, 44.64], [3.83, 4.39, 42.87], [1.93, 3.29, 42.16], [1.93, 5.49, 40.6], [3.83, 4.39, 39.03], [1.93, 3.29, 38.32], [3.82, 4.37, 36.46], [1.87, 3.32, 35.78], [1.58, 5.29, 34.12], [3.82, 4.4, 32.74], [2.0, 3.24, 31.6], [0.03, 4.39, 49.21], [-1.87, 3.29, 48.5], [-1.86, 5.49, 46.92], [0.03, 4.39, 45.36], [-1.86, 3.3, 44.64], [0.03, 4.39, 42.87], [-1.87, 3.29, 42.16], [-1.86, 5.49, 40.6], [0.03, 4.39, 39.03], [-1.87, 3.29, 38.32], [0.03, 4.39, 36.63], [-1.81, 3.33, 35.79], [-1.54, 5.28, 34.14], [0.02, 4.39, 32.55], [5.62, 3.24, 31.6]], "relaxed_positions_A": [[-3.76, 6.56, 6.79], [-1.9, 3.34, 6.79], [-0.04, 6.56, 6.79], [1.89, 5.92, 7.72], [4.18, 1.98, 7.72], [-1.9, 5.49, 7.68], [-0.38, 1.98, 7.72], [1.9, 5.48, 9.99], [3.79, 2.2, 9.99], [-1.9, 5.48, 10.03], [0.0, 2.2, 9.99], [-3.78, 6.57, 10.78], [-1.9, 3.3, 10.78], [-0.01, 6.57, 10.78], [1.9, 3.29, 10.77], [0.0, 0.0, 13.11], [-1.9, 3.29, 13.11], [0.0, 6.57, 13.11], [1.9, 3.29, 13.11], [5.69, 1.1, 13.88], [3.8, 4.38, 13.88], [1.9, 1.1, 13.88], [0.0, 4.38, 13.88], [5.69, 1.1, 16.22], [3.8, 4.38, 16.22], [1.9, 1.1, 16.22], [0.0, 4.38, 16.22], [0.0, 0.0, 17.0], [-1.9, 3.29, 17.0], [0.0, 6.57, 17.0], [1.9, 3.29, 17.0], [0.0, 0.0, 19.32], [-1.9, 3.29, 19.32], [0.0, 6.57, 19.32], [1.9, 3.29, 19.32], [1.9, 5.48, 20.1], [3.8, 2.19, 20.1], [-1.9, 5.48, 20.1], [0.0, 2.19, 20.1], [1.9, 5.48, 22.43], [3.8, 2.19, 22.43], [-1.9, 5.48, 22.43], [0.0, 2.19, 22.43], [0.0, 0.0, 23.21], [-1.9, 3.29, 23.21], [0.0, 6.57, 23.21], [1.9, 3.29, 23.21], [-3.79, 6.57, 25.56], [-1.85, 3.31, 25.52], [0.01, 6.53, 25.52], [1.86, 3.31, 25.52], [5.64, 1.13, 26.26], [3.8, 4.32, 26.26], [1.96, 1.13, 26.26], [0.01, 4.38, 26.47], [5.61, 1.16, 28.57], [3.81, 4.27, 28.57], [2.01, 1.16, 28.57], [0.01, 4.38, 28.87], [0.01, 0.0, 28.79], [5.66, 3.27, 29.61], [3.81, 0.05, 29.61], [1.95, 3.27, 29.61], [3.81, 6.57, 30.98], [5.72, 1.1, 49.24], [3.82, 0.0, 48.53], [3.82, 2.2, 46.94], [5.72, 1.1, 45.39], [3.82, 0.01, 44.66], [5.72, 1.1, 42.89], [3.82, 0.0, 42.18], [3.82, 2.2, 40.62], [5.72, 1.1, 39.06], [3.82, 0.0, 38.35], [5.7, 1.11, 36.46], [0.02, 6.52, 35.79], [3.81, 2.19, 34.08], [5.72, 1.1, 32.74], [3.81, 0.1, 31.6], [1.92, 1.1, 49.24], [0.02, 0.0, 48.53], [0.03, 2.2, 46.94], [1.92, 1.1, 45.39], [0.03, 0.01, 44.66], [1.92, 1.1, 42.89], [0.02, 0.0, 42.18], [0.02, 2.2, 40.62], [1.92, 1.1, 39.06], [0.02, 0.0, 38.35], [1.94, 1.11, 36.46], [0.02, 0.01, 35.85], [0.02, 2.59, 34.14], [1.91, 1.1, 32.73], [0.02, 0.01, 33.6], [3.82, 4.39, 49.24], [1.92, 3.29, 48.53], [1.93, 5.49, 46.94], [3.82, 4.39, 45.39], [1.92, 3.29, 44.66], [3.82, 4.39, 42.89], [1.92, 3.29, 42.18], [1.92, 5.48, 40.62], [3.82, 4.39, 39.06], [1.92, 3.29, 38.35], [3.82, 4.37, 36.46], [1.87, 3.32, 35.79], [1.58, 5.29, 34.13], [3.81, 4.39, 32.74], [2.0, 3.24, 31.6], [0.02, 4.39, 49.24], [-1.88, 3.29, 48.53], [-1.87, 5.49, 46.94], [0.02, 4.39, 45.39], [-1.87, 3.29, 44.66], [0.02, 4.39, 42.89], [-1.87, 3.29, 42.18], [-1.87, 5.48, 40.62], [0.02, 4.39, 39.06], [-1.87, 3.29, 38.35], [0.02, 4.39, 36.64], [-1.82, 3.32, 35.79], [-1.54, 5.28, 34.14], [0.02, 4.39, 32.52], [5.62, 3.24, 31.6]], "largest_force_eV_per_A": 0.043}, "notes_on_the_results": {"warnings": ["ZnS's bare levels, and so the dipole, are those of its partly filled plane, and may be far from a real surface's. So may the line-up, where the crystals hardly bond.", "In the slab of La₂O₃, the elements' potentials have shifted from the bulk's by amounts that differ by 0.33 eV, and their mean places its edges.", "The joined cell has rearranged, moving an atom of S in ZnS by 3.9 Å and an atom of O in La₂O₃ by 1.6 Å, and another search could end elsewhere.", "Alone, the slab of ZnS has rearranged, moving an atom of S by 2.3 Å. Its bare levels are that slab's, and the work is measured against it."]}, "run_times": ["structure search with the learned potential PET-MAD and D3 (124 atoms): 293 s on 16 vCPUs (Intel Xeon).", "r²SCAN+rVV10 potentials and edges of a bulk crystal in our DFT code, 2 runs (5 to 8 atoms): 6 to 7 s each on 16 vCPUs (AMD EPYC).", "HSE06 band edges of a bulk crystal in our DFT code, 2 runs (5 to 8 atoms): 7 to 20 s each on 16 vCPUs (AMD EPYC, Intel Xeon).", "r²SCAN+rVV10 relaxation of a slab in our DFT code, 5 runs (60 to 124 atoms): 124 to 1,551 s each on 16 vCPUs (AMD EPYC).", "r²SCAN+rVV10 single point of a slab in our DFT code, 5 runs (60 to 124 atoms): 44 to 335 s each on 16 vCPUs (AMD EPYC)."]}